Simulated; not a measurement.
{"material": "P4₂/mnm GeO₂(110) on I-42d ZnGeAs₂(101)", "family": "junctions of semiconductors and insulators", "design": {"substrate": "ZnGeAs2", "film": "GeO2", "fit": 1}, "method": "One abrupt interface between two stoichiometric slabs in vacuum, at 0 K, with the film strained to the substrate. Indices are on the axes of each space group's standard setting. Each crystal was relaxed beforehand in r²SCAN+rVV10 in VASP. The learned potential PET-MAD ranked its faces and endings, and with D3 chose the arrangement, and but for magnetic metals and some other magnets set the film's thinning and inner displacements and each slab's far face, which DFT holds as they are. r²SCAN+rVV10 in our DFT code (PAW, 480 eV, dipole correction) relaxed up to 6 Å on each side of the interface, and the same atoms of each slab alone, for up to three pairs of endings. The values are those of the pair with the highest work of separation less the cost of its two cuts, which is the potential's less what the bare slabs gain in DFT. Band edges are those of the unstrained bulk crystals in HSE06, plus any spin–orbit shift from r²SCAN in VASP, lined up by the atoms' potentials in each slab's middle, and followed to the interface along any field there.", "check_against_measurements": {"summary": "The valence offsets were compared with published measurements on 103 pairs, whatever face was measured, and the conduction offsets on 40, many of them derived from measured gaps. They were 0.91 and 0.93 eV off (root mean square). Half of the valence offsets were within 0.38 eV, but 19 missed by over 1 eV, and the worst by 3.9 eV. Sorted afterwards, those with a face that is said to be made neutral by a partly filled plane, or with a warning of a field, did no better than predicting no change, and those with a gap of over 6 eV were about 1.2 eV off. The work and the dipole are unchecked. About a fifth of the library was added after this comparison: most of its magnets, ordered alloys and semimetals, every crystal of over 24 atoms, and those with Pr, Nd or a noble gas.", "properties": {"valence offset": {"bar": "missed, with a mean error in a change of 0.92 eV, against a bar of 0.35 and 1.76 for predicting no change", "least_change_taken_as_resolved": "0.95 eV"}, "conduction offset": {"bar": "missed, with a mean error in a change of 0.70 eV, against a bar of 0.35 and 1.42 for predicting no change", "least_change_taken_as_resolved": "0.95 eV"}}}, "known_limit": "Our DFT code often warns that a k-mesh, which is shifted off Γ, lacks the crystal's symmetry. For 107 bulk crystals with that warning, the HSE06 gaps were within 0.1 eV of VASP's. Its effect on the slabs is untested.", "warnings": ["Nothing tests how far the two crystals would react in time, or whether this interface could be grown. Other faces, endings or oxygen contents can give very different values."], "caution": "Some of these results are doubtful; see the notes after them.", "substrate": {"formula": "ZnGeAs2", "space_group": "I-42d", "lattice_lengths_A": [5.655, 5.655, 11.166], "face": "(101)", "cells_in_the_ending": 2, "outer_planes_before_relaxing": "Zn, As at 0.6 Å, Zn at 1.3 Å, As₂ at 1.9 Å", "on_the_relaxed_bare_face": "each element's outermost atom lies at a depth of 0.0 Å for As, 0.5 Å for Zn and 2.1 Å for Ge", "hse06_gap_eV": 1.02, "r2scan_rvv10_gap_without_spin_orbit_coupling_eV": 0.65, "spin_orbit_coupling_included": true, "bare_ionisation_energy_eV": 4.98, "bare_electron_affinity_eV": 3.95}, "film": {"formula": "GeO2", "space_group": "P4_2/mnm", "lattice_lengths_A": [4.4, 4.4, 2.875], "face": "(110)", "cells_in_the_ending": 1, "outer_planes_before_relaxing": "O, Ge₂O₂ at 1.2 Å, O at 2.4 Å", "on_the_relaxed_bare_face": "each element's outermost atom lies at a depth of 0.0 Å for O and 1.1 Å for Ge", "note": "The lattice lengths are the unstrained crystal's, and the bare levels the strained film's.", "hse06_gap_eV": 3.75, "r2scan_rvv10_gap_without_spin_orbit_coupling_eV": 2.51, "spin_orbit_coupling_included": true, "bare_ionisation_energy_eV": 9.42, "bare_electron_affinity_eV": 5.67}, "fit": "4 cells of GeO₂(110) on 2 of ZnGeAs₂(101), with [001] along [010], in 70.8 Å² and 224 atoms; the film is strained by +0.6% and −1.7% in the plane and +0.8% along its normal", "values": {"valence_offset_eV": -3.42, "conduction_offset_eV": -0.69, "work_of_separation_J_per_m2": 0.7, "shortest_distance_across_A": 1.99, "interface_dipole_eV": 1.03, "alignment": "staggered (type II), with the lower conduction edge in GeO₂ and the higher valence edge in ZnGeAs₂"}, "standard_errors": {"valence_offset_eV": 0.2, "conduction_offset_eV": 0.2, "interface_dipole_eV": 0.2}, "definitions": {"valence_offset_eV": "The film's valence edge less the substrate's.", "conduction_offset_eV": "The film's conduction edge less the substrate's.", "work_of_separation_J_per_m2": "The energy to part the interface into two relaxed slabs, with the film still strained.", "shortest_distance_across_A": "The shortest distance between an atom of the substrate and one of the film.", "interface_dipole_eV": "How far joining raises the film's levels against the substrate's, from where a common vacuum level puts them.", "standard_errors": "Rough allowances for tied endings, a field in a slab, charge in r²SCAN's bands or a semimetal's gap on the k-mesh. They aren't statistical, and leave out the method's own error."}, "search": ["the learned potential PET-MAD, with D3's dispersion, relaxed 32 placings, and has a work of separation of 0.67 J/m² for this one", "ZnGeAs₂(101) is made neutral by a partly filled outer plane, and ends, before relaxing and in 2 cells of its face, in Zn, As at 0.6 Å, Zn at 1.3 Å, As₂ at 1.9 Å", "GeO₂ ends, before relaxing and in one cell of its face, in O, Ge₂O₂ at 1.2 Å, O at 2.4 Å"], "other_endings": [], "bonding": "shortest distance across 1.99 Å (O–Zn, the film's atom first); contacts within 1.17 times their covalent radii and 0.7 Å of both atoms' shortest: O–Zn 2.8 per nm² at 1.99–2.04 Å, Ge–As 1.4 per nm² at 2.48 Å", "structure": {"cell_A": [[5.655, 0.0, 0.0], [0.0, 12.516, 0.0], [0.0, 0.0, 60.48]], "symbols": "Zn As Zn As As Ge Ge As As Ge Ge As As Zn Zn As As Zn Zn As As Ge Ge As As Ge Ge As As Zn Zn As As Zn Zn As As Ge Ge As As Ge Ge As As Zn Zn As As Zn Zn As As Ge Ge As As Ge Ge As As Zn Zn As As Zn Zn As As Ge Ge As As Ge Ge As As Zn As Zn O Ge Ge O O O O Ge Ge O O O O Ge Ge O O O O Ge Ge O O O O Ge Ge O O O O Ge Ge O O O O Ge Ge O O O O Ge Ge O O O O Ge Ge O O O O Ge Ge O O O O Ge Ge O O O O Ge Ge O O O O Ge Ge O O O O Ge Ge O O O O Ge Ge O O O O Ge Ge O O O O Ge Ge O O O O Ge Ge O O O O Ge Ge O O O O Ge Ge O O O O Ge Ge O O O O Ge Ge O O O O Ge Ge O O O O Ge Ge O O O", "substrate_atoms": 80, "positions_from_the_learned_potential_A": [[0.07, 0.33, 8.28], [1.78, 1.78, 7.76], [0.45, 3.4, 8.99], [4.09, 11.47, 9.22], [1.59, 5.56, 9.13], [2.82, 0.98, 9.82], [0.31, 7.19, 10.33], [1.46, 9.24, 10.23], [4.26, 2.87, 10.49], [5.64, 11.01, 11.08], [2.86, 4.76, 11.07], [1.41, 0.39, 11.75], [4.17, 6.7, 11.8], [0.03, 2.29, 12.38], [2.75, 8.64, 12.3], [4.24, 10.44, 13.0], [1.43, 4.19, 12.99], [2.83, 12.32, 13.63], [0.0, 6.06, 13.63], [4.24, 1.69, 14.26], [1.41, 7.95, 14.26], [2.83, 3.57, 14.89], [0.0, 9.83, 14.89], [1.41, 11.72, 15.52], [4.24, 5.46, 15.52], [0.0, 1.08, 16.15], [2.83, 7.34, 16.15], [1.41, 2.97, 16.78], [4.24, 9.22, 16.78], [0.0, 4.85, 17.41], [2.83, 11.11, 17.41], [4.24, 0.48, 18.04], [1.42, 6.74, 18.04], [2.83, 2.36, 18.67], [0.0, 8.62, 18.67], [4.24, 4.25, 19.3], [1.41, 10.5, 19.3], [2.83, 6.13, 19.93], [0.0, 12.39, 19.93], [1.41, 1.75, 20.56], [4.24, 8.01, 20.56], [0.0, 3.64, 21.19], [2.83, 9.9, 21.19], [1.41, 5.52, 21.82], [4.24, 11.78, 21.82], [0.0, 7.41, 22.45], [2.83, 1.15, 22.45], [4.24, 3.03, 23.08], [1.42, 9.29, 23.08], [2.83, 4.92, 23.72], [0.0, 11.17, 23.72], [4.24, 6.8, 24.35], [1.41, 0.54, 24.35], [2.83, 8.68, 24.98], [0.0, 2.43, 24.98], [1.41, 4.31, 25.61], [4.24, 10.57, 25.61], [0.0, 6.19, 26.24], [2.83, 12.45, 26.24], [1.41, 8.08, 26.87], [4.24, 1.82, 26.87], [5.65, 9.96, 27.5], [2.85, 3.73, 27.49], [4.28, 5.6, 28.16], [1.41, 11.85, 28.08], [2.8, 7.44, 28.82], [5.59, 1.14, 28.83], [4.23, 9.33, 29.34], [1.32, 3.11, 29.3], [2.83, 11.25, 29.96], [0.03, 5.04, 30.12], [1.5, 6.86, 30.81], [4.29, 0.51, 30.86], [0.06, 8.83, 31.23], [3.14, 2.6, 30.73], [1.16, 10.93, 31.65], [4.41, 4.19, 32.01], [3.04, 6.18, 32.71], [4.34, 8.35, 33.16], [2.9, 10.3, 33.16], [5.25, 2.3, 52.72], [5.25, 11.69, 51.32], [1.01, 2.3, 51.63], [1.01, 0.32, 51.62], [1.01, 10.53, 51.61], [5.25, 2.29, 50.27], [5.25, 11.69, 49.52], [5.25, 2.3, 48.38], [1.01, 11.69, 48.27], [1.01, 9.79, 48.33], [1.01, 1.07, 48.32], [5.25, 11.69, 47.11], [5.25, 2.3, 46.41], [5.25, 11.69, 45.19], [1.01, 2.3, 45.19], [1.01, 0.39, 45.19], [1.01, 10.48, 45.19], [5.25, 2.3, 43.97], [5.25, 11.69, 43.27], [5.25, 2.3, 42.05], [1.01, 11.69, 42.05], [1.01, 9.77, 42.06], [1.01, 1.09, 42.05], [5.25, 11.69, 40.84], [5.25, 2.3, 40.14], [5.25, 11.69, 38.91], [1.01, 2.3, 38.98], [1.01, 0.42, 38.92], [1.01, 10.49, 38.91], [5.26, 2.31, 37.7], [5.28, 11.73, 37.01], [5.27, 2.3, 35.91], [1.02, 11.66, 35.66], [1.05, 9.72, 35.62], [1.03, 1.13, 35.59], [5.24, 11.63, 34.57], [5.25, 8.56, 52.72], [5.25, 5.43, 51.32], [1.01, 8.56, 51.63], [1.01, 6.58, 51.62], [1.01, 4.27, 51.61], [5.25, 8.55, 50.27], [5.25, 5.43, 49.52], [5.25, 8.56, 48.38], [1.01, 5.43, 48.27], [1.01, 3.53, 48.33], [1.01, 7.33, 48.32], [5.25, 5.43, 47.11], [5.25, 8.56, 46.41], [5.25, 5.43, 45.19], [1.01, 8.56, 45.19], [1.01, 6.64, 45.19], [1.01, 4.22, 45.19], [5.25, 8.56, 43.97], [5.25, 5.43, 43.27], [5.25, 8.56, 42.05], [1.01, 5.43, 42.05], [1.01, 3.51, 42.06], [1.01, 7.35, 42.05], [5.25, 5.43, 40.84], [5.25, 8.56, 40.14], [5.25, 5.43, 38.9], [0.98, 8.56, 38.96], [1.01, 6.63, 38.89], [1.01, 4.19, 38.92], [5.26, 8.57, 37.68], [5.26, 5.36, 36.99], [5.21, 8.54, 35.58], [1.01, 5.45, 35.66], [1.02, 3.46, 35.56], [1.04, 7.37, 35.69], [5.24, 5.5, 34.56], [2.42, 2.3, 52.72], [2.42, 11.69, 51.32], [3.83, 2.3, 51.63], [3.83, 0.32, 51.62], [3.84, 10.53, 51.61], [2.42, 2.29, 50.27], [2.42, 11.69, 49.52], [2.42, 2.3, 48.38], [3.84, 11.69, 48.27], [3.84, 9.79, 48.33], [3.84, 1.07, 48.32], [2.42, 11.69, 47.11], [2.42, 2.3, 46.41], [2.42, 11.69, 45.19], [3.84, 2.3, 45.19], [3.84, 0.39, 45.19], [3.84, 10.48, 45.19], [2.42, 2.3, 43.97], [2.42, 11.69, 43.27], [2.42, 2.3, 42.05], [3.84, 11.69, 42.05], [3.84, 9.77, 42.06], [3.84, 1.09, 42.05], [2.42, 11.69, 40.84], [2.42, 2.3, 40.14], [2.42, 11.7, 38.92], [3.84, 2.3, 38.98], [3.84, 0.41, 38.9], [3.84, 10.49, 38.9], [2.42, 2.3, 37.71], [2.41, 11.75, 36.97], [2.43, 2.3, 35.92], [3.88, 11.68, 35.75], [3.78, 9.75, 35.81], [3.85, 1.14, 35.62], [2.5, 11.66, 34.53], [2.42, 8.56, 52.72], [2.42, 5.43, 51.32], [3.83, 8.56, 51.63], [3.83, 6.58, 51.62], [3.84, 4.27, 51.61], [2.42, 8.55, 50.27], [2.42, 5.43, 49.52], [2.42, 8.56, 48.38], [3.84, 5.43, 48.27], [3.84, 3.53, 48.33], [3.84, 7.33, 48.32], [2.42, 5.43, 47.11], [2.42, 8.56, 46.41], [2.42, 5.43, 45.19], [3.84, 8.56, 45.19], [3.84, 6.64, 45.19], [3.84, 4.22, 45.19], [2.42, 8.56, 43.97], [2.42, 5.43, 43.27], [2.42, 8.56, 42.05], [3.84, 5.43, 42.05], [3.84, 3.51, 42.06], [3.84, 7.35, 42.05], [2.42, 5.43, 40.84], [2.42, 8.56, 40.14], [2.42, 5.42, 38.91], [3.86, 8.56, 38.94], [3.83, 6.64, 38.88], [3.83, 4.19, 38.91], [2.4, 8.57, 37.79], [2.41, 5.34, 36.94], [2.4, 8.55, 36.04], [3.85, 5.44, 35.72], [3.84, 3.46, 35.58], [3.77, 7.35, 35.85], [2.46, 5.46, 34.48]], "relaxed_positions_A": [[0.07, 0.33, 8.28], [1.78, 1.78, 7.76], [0.45, 3.4, 8.99], [4.09, 11.47, 9.22], [1.59, 5.56, 9.13], [2.82, 0.98, 9.82], [0.31, 7.19, 10.33], [1.46, 9.24, 10.23], [4.26, 2.87, 10.49], [5.64, 11.01, 11.08], [2.86, 4.76, 11.07], [1.41, 0.39, 11.75], [4.17, 6.7, 11.8], [0.03, 2.29, 12.38], [2.75, 8.64, 12.3], [4.24, 10.44, 13.0], [1.43, 4.19, 12.99], [2.83, 12.32, 13.63], [0.0, 6.06, 13.63], [4.24, 1.69, 14.26], [1.41, 7.95, 14.26], [2.83, 3.57, 14.89], [0.0, 9.83, 14.89], [1.41, 11.72, 15.52], [4.24, 5.46, 15.52], [0.0, 1.08, 16.15], [2.83, 7.34, 16.15], [1.41, 2.97, 16.78], [4.24, 9.22, 16.78], [0.0, 4.85, 17.41], [2.83, 11.11, 17.41], [4.24, 0.48, 18.04], [1.42, 6.74, 18.04], [2.83, 2.36, 18.67], [0.0, 8.62, 18.67], [4.24, 4.25, 19.3], [1.41, 10.5, 19.3], [2.83, 6.13, 19.93], [0.0, 12.39, 19.93], [1.41, 1.75, 20.56], [4.24, 8.01, 20.56], [0.0, 3.64, 21.19], [2.83, 9.9, 21.19], [1.41, 5.52, 21.82], [4.24, 11.78, 21.82], [0.0, 7.41, 22.45], [2.83, 1.15, 22.45], [4.24, 3.03, 23.08], [1.42, 9.29, 23.08], [2.83, 4.92, 23.72], [0.0, 11.17, 23.72], [4.24, 6.8, 24.35], [1.41, 0.54, 24.35], [2.83, 8.68, 24.98], [0.0, 2.43, 24.98], [1.41, 4.31, 25.61], [4.24, 10.57, 25.61], [0.0, 6.19, 26.24], [2.83, 12.45, 26.24], [1.41, 8.08, 26.87], [4.24, 1.82, 26.87], [5.66, 9.96, 27.49], [2.86, 3.72, 27.48], [4.27, 5.6, 28.16], [1.41, 11.87, 28.09], [2.79, 7.44, 28.8], [5.59, 1.16, 28.83], [4.21, 9.33, 29.33], [1.32, 3.13, 29.32], [2.85, 11.27, 29.95], [0.01, 5.04, 30.09], [1.49, 6.86, 30.81], [4.27, 0.54, 30.88], [0.08, 8.85, 31.16], [3.12, 2.61, 30.76], [1.12, 10.98, 31.63], [4.44, 4.17, 32.01], [3.03, 6.1, 32.65], [4.28, 8.36, 33.05], [2.84, 10.31, 33.11], [5.28, 2.29, 52.75], [5.28, 11.67, 51.35], [1.04, 2.29, 51.66], [1.04, 0.31, 51.65], [1.04, 10.52, 51.64], [5.28, 2.28, 50.3], [5.28, 11.68, 49.55], [5.28, 2.29, 48.41], [1.04, 11.68, 48.31], [1.04, 9.78, 48.36], [1.04, 1.06, 48.35], [5.28, 11.68, 47.14], [5.28, 2.29, 46.44], [5.28, 11.68, 45.22], [1.04, 2.29, 45.22], [1.04, 0.37, 45.22], [1.04, 10.47, 45.22], [5.28, 2.29, 44.01], [5.28, 11.68, 43.3], [5.28, 2.29, 42.09], [1.04, 11.68, 42.09], [1.04, 9.76, 42.09], [1.04, 1.08, 42.08], [5.28, 11.68, 40.87], [5.28, 2.29, 40.17], [5.29, 11.68, 38.92], [1.05, 2.29, 39.0], [1.05, 0.41, 38.96], [1.05, 10.48, 38.96], [5.29, 2.3, 37.74], [5.31, 11.72, 37.02], [5.3, 2.29, 35.93], [1.06, 11.64, 35.67], [1.09, 9.71, 35.61], [1.07, 1.12, 35.62], [5.29, 11.62, 34.58], [5.28, 8.55, 52.75], [5.28, 5.42, 51.35], [1.04, 8.55, 51.66], [1.04, 6.57, 51.65], [1.04, 4.26, 51.64], [5.28, 8.54, 50.3], [5.28, 5.42, 49.55], [5.28, 8.55, 48.41], [1.04, 5.42, 48.31], [1.04, 3.52, 48.36], [1.04, 7.32, 48.35], [5.28, 5.42, 47.14], [5.28, 8.55, 46.44], [5.28, 5.42, 45.22], [1.04, 8.55, 45.22], [1.04, 6.63, 45.22], [1.04, 4.21, 45.22], [5.28, 8.55, 44.01], [5.28, 5.42, 43.3], [5.28, 8.55, 42.09], [1.04, 5.42, 42.09], [1.04, 3.5, 42.09], [1.04, 7.34, 42.08], [5.28, 5.42, 40.87], [5.28, 8.55, 40.17], [5.29, 5.42, 38.9], [1.0, 8.55, 38.97], [1.05, 6.61, 38.94], [1.04, 4.18, 38.95], [5.3, 8.55, 37.75], [5.3, 5.36, 37.01], [5.26, 8.53, 35.32], [1.05, 5.45, 35.66], [1.06, 3.45, 35.61], [1.07, 7.37, 35.67], [5.28, 5.49, 34.57], [2.45, 2.29, 52.75], [2.46, 11.67, 51.35], [3.87, 2.29, 51.66], [3.87, 0.31, 51.65], [3.87, 10.52, 51.64], [2.46, 2.28, 50.3], [2.46, 11.68, 49.55], [2.46, 2.29, 48.41], [3.87, 11.68, 48.31], [3.87, 9.78, 48.36], [3.87, 1.06, 48.35], [2.46, 11.68, 47.14], [2.46, 2.29, 46.44], [2.46, 11.68, 45.22], [3.87, 2.29, 45.22], [3.87, 0.37, 45.22], [3.87, 10.47, 45.22], [2.46, 2.29, 44.01], [2.46, 11.68, 43.3], [2.46, 2.29, 42.09], [3.87, 11.68, 42.09], [3.87, 9.76, 42.09], [3.87, 1.08, 42.08], [2.46, 11.68, 40.87], [2.46, 2.29, 40.17], [2.45, 11.68, 38.92], [3.87, 2.29, 39.0], [3.87, 0.4, 38.94], [3.87, 10.48, 38.94], [2.46, 2.29, 37.74], [2.45, 11.71, 36.99], [2.47, 2.29, 35.94], [3.92, 11.65, 35.75], [3.84, 9.72, 35.81], [3.89, 1.12, 35.66], [2.53, 11.65, 34.55], [2.45, 8.55, 52.75], [2.46, 5.42, 51.35], [3.87, 8.55, 51.66], [3.87, 6.57, 51.65], [3.87, 4.26, 51.64], [2.46, 8.54, 50.3], [2.46, 5.42, 49.55], [2.46, 8.55, 48.41], [3.87, 5.42, 48.31], [3.87, 3.52, 48.36], [3.87, 7.32, 48.35], [2.46, 5.42, 47.14], [2.46, 8.55, 46.44], [2.46, 5.42, 45.22], [3.87, 8.55, 45.22], [3.87, 6.63, 45.22], [3.87, 4.21, 45.22], [2.46, 8.55, 44.01], [2.46, 5.42, 43.3], [2.46, 8.55, 42.09], [3.87, 5.42, 42.09], [3.87, 3.5, 42.09], [3.87, 7.34, 42.08], [2.46, 5.42, 40.87], [2.46, 8.55, 40.17], [2.45, 5.41, 38.91], [3.91, 8.55, 38.95], [3.86, 6.62, 38.92], [3.87, 4.18, 38.94], [2.44, 8.56, 37.8], [2.45, 5.36, 36.97], [2.45, 8.54, 36.04], [3.89, 5.45, 35.72], [3.88, 3.46, 35.64], [3.83, 7.35, 35.83], [2.49, 5.45, 34.51]], "largest_force_eV_per_A": 0.155}, "notes_on_the_results": {"warnings": ["ZnGeAs₂'s bare levels, and so the dipole, are those of its partly filled plane, and may be far from a real surface's. So may the line-up, where the crystals hardly bond.", "In r²SCAN's narrower gaps the two crystals' bands overlap, so charge that passes between them may make the offsets too small."]}, "run_times": ["structure search with the learned potential PET-MAD and D3 (224 atoms): 734 s on 16 vCPUs (AMD EPYC).", "r²SCAN+rVV10 potentials and edges of a bulk crystal in our DFT code, 2 runs (6 to 8 atoms): 4 to 7 s each on 16 vCPUs (AMD EPYC, Intel Xeon).", "HSE06 band edges of a bulk crystal in our DFT code, 2 runs (6 to 8 atoms): 5 to 28 s each on 16 vCPUs (AMD EPYC, Intel Xeon).", "r²SCAN+rVV10 relaxation of a slab in our DFT code, 3 runs (80 to 224 atoms): 153 to 2,840 s each on 16 vCPUs (AMD EPYC, Intel Xeon).", "r²SCAN+rVV10 single point of a slab in our DFT code, 3 runs (80 to 224 atoms): 60 to 322 s each on 16 vCPUs (AMD EPYC, Intel Xeon)."]}